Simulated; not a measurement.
{"series": "Single impacts of Cl at 5 eV on monoclinic HfO₂(-111), along the normal, aimed at a point 0.1 Å from the highest atom of the first element in the host's formula", "what_changes": "the surface's ending or coverage, and with it the atoms at the aim", "about": "These values are gathered from the members' own records, and the series may have further members that aren't given here. A pair of members is compared in the methods that have both. The methods disagree on it if two put it in opposite orders, each by more than any stated margin, and it's otherwise too close to tell if one is within that margin. Signs are counted likewise. A percentage is null where the mean size is within the margin. Agreement between methods doesn't show that they're right.", "quantities": [{"quantity": "the share of its energy that the projectile takes away, in %", "methods_and_checks": ["Each value is from one trajectory of a neutral atom into a slab at rest, by Born–Oppenheimer dynamics in VASP in the functional that is named. It hasn't been checked against measurements. The periodic cells are small, which can change what leaves and the damage. Such cells were tested against much larger ones with Ar, on a learned potential. Where either cell lost an atom off its top, both lost as many in about 70%. The counts of broken bonds differed by 28% of their mean. Bonds are judged by distance."], "members": [{"member": "bare monoclinic HfO₂(-111)", "note": "In r²SCAN: The Cl is reflected, and keeps 1.32 eV (26.5% of its energy). Nothing else leaves within 184 fs. No bond is left broken or new.", "r²SCAN": 26.5}, {"member": "fluorinated monoclinic HfO₂(-111), with 18.3 F per nm²", "note": "In r²SCAN: The Cl is reflected, and keeps 0.36 eV (7.1% of its energy). Nothing else leaves within 637 fs. No bond is left broken or new. Its own record lists a doubt.", "r²SCAN": 7.1}]}, {"quantity": "the projectile's greatest depth beneath the top layer of Hf atoms, in Å", "methods_and_checks": ["Each value is from one trajectory of a neutral atom into a slab at rest, by Born–Oppenheimer dynamics in VASP in the functional that is named. It hasn't been checked against measurements. That layer's height is the one above which the slab at rest has about one such atom per 30 Å²."], "members": [{"member": "bare monoclinic HfO₂(-111)", "note": "Its highest Hf, which is bonded to 6 O, lies 0.3 Å above that layer, and its highest atom of any kind 1.2 Å.", "r²SCAN": -2.12}, {"member": "fluorinated monoclinic HfO₂(-111), with 18.3 F per nm²", "note": "Its highest Hf, which is bonded to 3 O and 5 F, lies 0.3 Å above that layer, and its highest atom of any kind 2.1 Å. Its own record lists a doubt.", "r²SCAN": -2.34}]}, {"quantity": "the greatest kinetic energy of any of the slab's atoms, in eV", "methods_and_checks": ["Each value is from one trajectory of a neutral atom into a slab at rest, by Born–Oppenheimer dynamics in VASP in the functional that is named. It hasn't been checked against measurements."], "members": [{"member": "bare monoclinic HfO₂(-111)", "r²SCAN": 2.12}, {"member": "fluorinated monoclinic HfO₂(-111), with 18.3 F per nm²", "note": "Its own record lists a doubt.", "r²SCAN": 3.01}]}, {"quantity": "the potential energy at the step with the greatest force on the projectile, in eV", "methods_and_checks": ["Single points in VASP on structures from one r²SCAN trajectory for each member, counted from the slab at rest and the projectile far away. All the methods share those structures, and what an impact leaves is partly chance, so their agreement doesn't make a jump between members a trend. No such energy has been checked against a measurement."], "members": [{"member": "bare monoclinic HfO₂(-111)", "r²SCAN": 3.99, "r²SCAN+rVV10": 3.82, "PBEsol": 3.51, "RPBE": 4.65}, {"member": "fluorinated monoclinic HfO₂(-111), with 18.3 F per nm²", "note": "Its own record lists a doubt.", "r²SCAN": 2.11, "r²SCAN+rVV10": 2.0, "PBEsol": 1.8, "RPBE": 2.39}], "agreement": {"margin": 0.2, "all methods": {"on_each_member's_sign": {"agree": 2, "disagree": 0}, "on_each_pair's_order": {"agree": 1, "disagree": 0}}, "r²SCAN+rVV10 against r²SCAN": {"on_each_member's_sign": {"agree": 2, "disagree": 0}, "on_each_pair's_order": {"agree": 1, "disagree": 0}, "mean_difference": -0.14, "mean_absolute_difference_as_percent_of_the_mean_size": 4.6, "mean_absolute_difference_in_changes_between_members_as_percent_of_their_mean_size": 3.2}, "PBEsol against r²SCAN": {"on_each_member's_sign": {"agree": 2, "disagree": 0}, "on_each_pair's_order": {"agree": 1, "disagree": 0}, "mean_difference": -0.395, "mean_absolute_difference_as_percent_of_the_mean_size": 13.0, "mean_absolute_difference_in_changes_between_members_as_percent_of_their_mean_size": 9.0}, "RPBE against r²SCAN": {"on_each_member's_sign": {"agree": 2, "disagree": 0}, "on_each_pair's_order": {"agree": 1, "disagree": 0}, "mean_difference": 0.47, "mean_absolute_difference_as_percent_of_the_mean_size": 15.4, "mean_absolute_difference_in_changes_between_members_as_percent_of_their_mean_size": 20.2}}}]}